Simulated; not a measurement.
{"material": "P2₁3 CoSi(100) on Amm2 BaTiO₃(100)", "family": "metals on semiconductors and insulators", "design": {"substrate": "BaTiO3 Amm2", "film": "CoSi", "fit": 1}, "method": "One abrupt interface between two stoichiometric slabs in vacuum, at 0 K, with the film strained to the substrate. Indices are on the axes of each space group's standard setting. Each crystal was relaxed beforehand in r²SCAN+rVV10 in VASP. The learned potential PET-MAD ranked its faces and endings, and with D3 chose the arrangement, and but for magnetic metals and some other magnets set the film's thinning and inner displacements and each slab's far face, which DFT holds as they are. r²SCAN+rVV10 in our DFT code (PAW, 480 eV, dipole correction) relaxed up to 6 Å on each side of the interface, and the same atoms of each slab alone, for up to three pairs of endings. The values are those of the pair with the highest work of separation less the cost of its two cuts, which is the potential's less what the bare slabs gain in DFT. Band edges are those of the unstrained bulk crystals in HSE06, plus any spin–orbit shift from r²SCAN in VASP, lined up by the atoms' potentials in each slab's middle, and followed to the interface along any field there.", "check_against_measurements": {"summary": "The barriers were compared with published measurements on 249 pairs, whatever face was measured and with a pair's two barriers related by its measured gap, and were 0.45 eV off for electrons and 0.53 for holes (root mean square), with the largest misses on wide gaps. Their differences between two substrates under one metal beat predicting none, though for electrons only narrowly without the gaps of over 5 eV, but those between two metals on one substrate didn't: they were 0.44 eV off against 0.38, though 70% of those measured at 0.2 eV or more had the right sign. The works were compared with those of 62 pairs, mostly from liquid drops on ceramics or glass and then raised by 28% (the median by which the solid metals' calculated surface energies exceed their liquids' measured surface tensions), and were 0.76 J/m² too high on average, most of all on nitrides, SiC and diamond, and their differences were worse than predicting none (1.04 against 0.54 J/m²). The dipole is unchecked. Where two metals' barriers were calculated to differ by 0.65 eV or more, the measured difference was typically a third of that, so a ranking of metals is the calculation's, and may not hold in real contacts. The 25 electron barriers that were calculated at 0.6 eV or less, with 1.5 eV or more for holes, were 0.5 eV too low on average. About a fifth of the library was added after this comparison: most of its magnets, ordered alloys and semimetals, every crystal of over 24 atoms, and those with Pr, Nd or a noble gas. Eleven electron barriers with those metals, seven of them Cr's, were then 0.77 eV off, or 0.43 without Cr on BN, which was 2.2 eV too low. Three more were stopped unfinished.", "properties": {"electron barrier": {"bar": "missed, with an error in a change of substrate of 0.63 eV, against a bar of 0.40 and 1.31 for predicting no change", "least_change_taken_as_resolved": "0.65 eV"}, "hole barrier": {"bar": "missed, with an error in a change of substrate of 0.80 eV, against a bar of 0.40 and 1.71 for predicting no change", "least_change_taken_as_resolved": "0.8 eV"}}, "failed": {"a barrier's change between two metals on one substrate": "an error of 0.44 eV, against a bar of 0.40 and 0.38 for predicting no change", "work of separation": "an error in a change of 1.04 J/m², against a bar of 0.45 and 0.54 for predicting no change"}}, "known_limit": "Against measurements of liquid metals on crystals with a gap, this method's works of separation did worse than predicting no change. They are those of ideal, clean faces, and can be many times the measured ones, above all on diamond, SiC and nitrides.", "warnings": ["Nothing tests how far the two crystals would react in time, or whether this interface could be grown. Other faces, endings or oxygen contents can give very different values."], "caution": "Some of these results are doubtful; see the notes after them.", "substrate": {"formula": "BaTiO3", "space_group": "Amm2", "lattice_lengths_A": [3.972, 5.668, 5.683], "face": "(100)", "cells_in_the_ending": 1, "outer_planes_before_relaxing": "TiO₂, BaO at 2.0 Å", "on_the_relaxed_bare_face": "each element's outermost atom lies at a depth of 0.0 Å for O, 0.1 Å for Ti and 1.9 Å for Ba", "hse06_gap_eV": 3.52, "r2scan_rvv10_gap_without_spin_orbit_coupling_eV": 2.44, "spin_orbit_coupling_included": true, "bare_ionisation_energy_eV": 7.51, "bare_electron_affinity_eV": 4.0}, "film": {"formula": "CoSi", "space_group": "P2_13", "lattice_lengths_A": [4.376, 4.376, 4.376], "face": "(100)", "cells_in_the_ending": 1, "outer_planes_before_relaxing": "CoSi, CoSi at 0.9 Å, CoSi at 2.2 Å", "on_the_relaxed_bare_face": "each element's outermost atom lies at a depth of 0.0 Å for Si and 0.0 Å for Co", "note": "The lattice lengths are the unstrained crystal's, and the bare levels the strained film's.", "bare_work_function_eV": 4.62}, "fit": "4 cells of CoSi(100) on 5 of BaTiO₃(100), with [001] along [031], in 80.5 Å² and 221 atoms; the film is strained by +2.7% and +2.4% in the plane and −1.5% along its normal", "values": {"electron_barrier_eV": 0.29, "hole_barrier_eV": 3.23, "work_of_separation_J_per_m2": 1.49, "shortest_distance_across_A": 1.7, "interface_dipole_eV": 0.34}, "standard_errors": {"electron_barrier_eV": 0.2, "hole_barrier_eV": 0.2, "interface_dipole_eV": 0.2}, "definitions": {"electron_barrier_eV": "The substrate's conduction edge less the Fermi level.", "hole_barrier_eV": "The Fermi level less the substrate's valence edge.", "work_of_separation_J_per_m2": "The energy to part the interface into two relaxed slabs, with the film still strained.", "shortest_distance_across_A": "The shortest distance between an atom of the substrate and one of the film.", "interface_dipole_eV": "How far joining raises the film's levels against the substrate's, from where a common vacuum level puts them.", "standard_errors": "Rough allowances for tied endings, a field in a slab, charge in r²SCAN's bands or a semimetal's gap on the k-mesh. They aren't statistical, and leave out the method's own error."}, "search": ["the learned potential PET-MAD, with D3's dispersion, relaxed 32 placings of 2 pairs of endings, and has a work of separation of 1.67 J/m² for this one", "BaTiO₃ ends, before relaxing and in one cell of its face, in TiO₂, BaO at 2.0 Å", "CoSi ends, before relaxing and in one cell of its face, in CoSi, CoSi at 0.9 Å, CoSi at 2.2 Å", "CoSi is chiral, and the search may have laid it in either hand"], "other_endings": ["in the same DFT with BaTiO₃ ending in BaO, TiO₂ at 2.0 Å, which ranks 0.52 J/m² behind: electron barrier 1.38 eV, hole barrier 2.13 eV, dipole +2.85 eV and work of separation 0.97 J/m², with a bare ionisation energy of 3.91 eV for BaTiO₃ and Si–O nearest across (its joined cell's furthest atom, of O, moved 1.08 Å; less sure, for the start of a reaction or of mixing)"], "bonding": "shortest distance across 1.70 Å (Si–O, the film's atom first); contacts within 1.17 times their covalent radii and 0.7 Å of both atoms' shortest: Si–O 2.5 per nm² at 1.70–1.72 Å, Co–O 5.0 per nm² at 2.02–2.17 Å, Co–Ti 3.7 per nm² at 2.47–2.97 Å, Si–Ti 2.5 per nm² at 2.62–2.79 Å", "structure": {"cell_A": [[-8.016, 4.013, 0.0], [-4.035, -8.027, 0.0], [0.0, 0.0, 44.8]], "symbols": "Ba O Ti O O Ba O Ti O O Ba O Ti O O Ba O Ti O O Ba O Ti O O Ba O Ti O O Ba O Ti O O Ba O Ti O O Ba O Ti O O Ba O Ti O O Ba O Ti O O Ba O Ti O O Ba O Ti O O Ba O Ti O O Ba O Ti O O Ba O Ti O O Ba O Ti O O Ba O Ti O O Ba O Ti O O Ba O Ti O O Ba O Ti O O Ba O Ti O O Ba O Ti O O Ba O Ti O O Ba O Ti O O Co Si Si Co Co Si Si Co Co Si Si Co Co Si Si Co Co Si Si Co Co Si Si Co Co Si Si Co Co Si Si Co Co Si Si Co Co Si Si Co Co Si Si Co Co Si Si Co Co Si Si Co Co Si Si Co Co Si Si Co Co Si Si Co Co Si Si Co Co Si Si Co Co Si Si Co Co Si Si Co Co Si Si Co Co Si Si Co Co Si Si Co Co Si Si Co", "substrate_atoms": 125, "positions_from_the_learned_potential_A": [[-8.03, -4.02, 6.77], [-5.97, -1.95, 6.72], [-6.05, -2.04, 8.62], [-5.99, -3.95, 8.63], [-7.97, -1.97, 8.63], [-8.03, -4.01, 10.67], [-5.97, -1.95, 10.66], [-6.07, -2.05, 12.63], [-5.98, -3.93, 12.63], [-7.95, -1.96, 12.63], [-8.03, -4.01, 14.61], [-5.97, -1.95, 14.61], [-6.07, -2.05, 16.6], [-5.98, -3.93, 16.6], [-7.95, -1.96, 16.6], [-8.03, -4.01, 18.59], [-5.97, -1.95, 18.59], [-6.07, -2.05, 20.55], [-5.97, -3.93, 20.61], [-7.96, -1.96, 20.56], [-8.01, -4.06, 22.57], [-6.06, -1.89, 22.55], [-5.93, -2.25, 24.43], [-5.87, -4.01, 24.33], [-7.97, -2.21, 24.64], [-8.02, -0.0, 6.77], [-5.96, 2.06, 6.72], [-6.04, 1.97, 8.62], [-5.98, 0.07, 8.63], [-7.96, 2.05, 8.63], [-8.02, 0.0, 10.67], [-5.96, 2.06, 10.66], [-6.06, 1.97, 12.63], [-5.97, 0.08, 12.63], [-7.94, 2.06, 12.63], [-8.02, 0.01, 14.61], [-5.96, 2.06, 14.61], [-6.06, 1.97, 16.6], [-5.97, 0.08, 16.6], [-7.94, 2.06, 16.6], [-8.02, 0.01, 18.59], [-5.96, 2.06, 18.59], [-6.07, 1.95, 20.56], [-5.97, 0.08, 20.57], [-7.92, 2.06, 20.58], [-8.01, -0.01, 22.64], [-5.91, 2.04, 22.54], [-6.28, 2.1, 24.49], [-5.95, 0.28, 24.72], [-8.02, 2.12, 24.29], [-4.02, -4.02, 6.77], [-1.96, -1.95, 6.72], [-2.04, -2.04, 8.62], [-9.99, 0.07, 8.63], [-3.95, -1.97, 8.63], [-4.02, -4.01, 10.67], [-1.96, -1.95, 10.66], [-2.05, -2.05, 12.63], [-9.98, 0.08, 12.63], [-3.94, -1.96, 12.63], [-4.02, -4.01, 14.61], [-1.96, -1.95, 14.61], [-2.05, -2.05, 16.6], [-9.98, 0.08, 16.6], [-3.94, -1.96, 16.6], [-4.02, -4.01, 18.59], [-1.96, -1.95, 18.59], [-2.08, -2.04, 20.52], [-9.97, 0.1, 20.57], [-3.94, -1.95, 20.58], [-3.94, -4.04, 22.51], [-1.97, -1.93, 22.5], [-2.14, -1.88, 24.38], [-9.9, 0.21, 24.85], [-4.0, -1.97, 24.32], [-4.01, -0.0, 6.77], [-5.98, -5.96, 6.72], [-6.06, -6.05, 8.62], [-1.97, 0.07, 8.63], [-7.98, -5.98, 8.63], [-4.01, 0.0, 10.67], [-5.98, -5.96, 10.66], [-6.08, -6.06, 12.63], [-1.96, 0.08, 12.63], [-7.96, -5.97, 12.63], [-4.01, 0.01, 14.61], [-5.98, -5.97, 14.61], [-6.08, -6.06, 16.6], [-1.96, 0.08, 16.6], [-7.96, -5.97, 16.6], [-4.01, 0.01, 18.59], [-5.98, -5.97, 18.59], [-6.07, -6.07, 20.49], [-1.96, 0.1, 20.55], [-7.92, -5.97, 20.58], [-4.06, 0.1, 22.62], [-5.98, -6.09, 22.7], [-5.84, -6.02, 24.57], [-1.96, -0.01, 24.72], [-7.84, -5.76, 24.79], [-8.01, 4.01, 6.77], [-9.98, -1.95, 6.72], [-10.07, -2.04, 8.62], [-10.0, -3.95, 8.63], [-3.96, -5.98, 8.63], [-12.04, -4.01, 10.67], [-9.98, -1.95, 10.66], [-10.08, -2.05, 12.63], [-10.0, -3.93, 12.63], [-3.95, -5.97, 12.63], [-12.05, -4.01, 14.61], [-9.98, -1.95, 14.61], [-10.08, -2.05, 16.6], [-10.0, -3.93, 16.6], [-3.95, -5.97, 16.6], [-12.05, -4.01, 18.59], [-9.98, -1.95, 18.59], [-10.04, -2.04, 20.52], [-9.98, -3.89, 20.6], [-3.93, -5.96, 20.58], [-4.02, -7.98, 22.48], [-9.96, -1.86, 22.65], [-9.93, -2.17, 24.56], [-10.1, -3.93, 24.39], [-3.94, -5.83, 24.64], [-8.26, 1.09, 38.01], [-8.57, -1.31, 38.08], [-6.23, 0.13, 37.47], [-2.48, -4.31, 37.24], [-8.03, -0.49, 35.98], [-9.87, -2.12, 35.98], [-2.1, -3.49, 35.19], [-7.91, -3.05, 35.11], [-8.31, 1.11, 33.88], [-8.5, -1.24, 33.84], [-6.22, 0.12, 33.03], [-2.44, -4.33, 32.99], [-8.03, -0.47, 31.74], [-9.87, -2.13, 31.69], [-2.12, -3.5, 30.88], [-7.91, -3.06, 30.84], [-8.35, 1.14, 29.63], [-8.53, -1.25, 29.58], [-6.24, 0.2, 28.79], [-2.46, -4.34, 28.67], [-8.05, -0.42, 27.58], [-9.81, -2.12, 27.36], [-2.01, -3.48, 26.53], [-7.79, -2.83, 26.54], [-4.26, -0.92, 38.01], [-4.56, -3.31, 38.08], [-2.23, -1.88, 37.47], [-6.49, -2.31, 37.24], [-4.02, -2.5, 35.98], [-5.86, -4.13, 35.98], [-6.11, -1.49, 35.19], [-3.9, -5.05, 35.11], [-4.31, -0.89, 33.88], [-4.49, -3.25, 33.84], [-2.21, -1.88, 33.03], [-6.45, -2.33, 32.99], [-4.03, -2.47, 31.74], [-5.86, -4.14, 31.69], [-6.12, -1.49, 30.9], [-3.89, -5.05, 30.84], [-4.32, -0.89, 29.61], [-4.47, -3.26, 29.52], [-2.21, -1.85, 28.71], [-6.45, -2.35, 28.77], [-4.0, -2.49, 27.44], [-5.88, -4.14, 27.23], [-6.01, -1.37, 26.85], [-3.81, -5.29, 26.57], [-10.28, -2.93, 38.01], [-6.55, 2.71, 38.08], [-8.25, -3.88, 37.47], [-0.47, -0.3, 37.24], [-10.05, -4.51, 35.98], [-7.85, 1.89, 35.98], [-4.12, -7.51, 35.19], [-5.89, 0.97, 35.11], [-10.33, -2.9, 33.88], [-6.48, 2.77, 33.84], [-8.23, -3.89, 33.03], [-0.43, -0.32, 32.99], [-10.05, -4.48, 31.74], [-7.85, 1.88, 31.69], [-4.12, -7.51, 30.9], [-5.87, 0.98, 30.86], [-10.33, -2.9, 29.59], [-6.46, 2.76, 29.54], [-8.21, -3.87, 28.67], [-0.42, -0.35, 28.79], [-10.01, -4.54, 27.43], [-7.87, 1.88, 27.24], [-4.01, -7.51, 26.81], [-5.82, 0.89, 26.63], [-6.27, -4.93, 38.01], [-2.54, 0.7, 38.08], [-4.24, -5.89, 37.47], [-4.48, 1.71, 37.24], [-6.04, -6.51, 35.98], [-3.84, -0.12, 35.98], [-8.13, -5.5, 35.19], [-1.88, -1.04, 35.11], [-6.32, -4.91, 33.88], [-2.47, 0.76, 33.84], [-4.23, -5.9, 33.03], [-4.43, 1.69, 32.99], [-6.04, -6.49, 31.74], [-3.84, -0.12, 31.69], [-8.13, -5.5, 30.88], [-1.89, -1.05, 30.85], [-6.34, -4.9, 29.6], [-2.49, 0.76, 29.56], [-4.25, -5.86, 28.75], [-4.43, 1.7, 28.7], [-6.07, -6.45, 27.51], [-3.82, -0.09, 27.32], [-8.08, -5.49, 26.44], [-1.78, -0.88, 26.6]], "relaxed_positions_A": [[-8.03, -4.02, 6.77], [-5.97, -1.95, 6.72], [-6.05, -2.04, 8.62], [-5.99, -3.95, 8.63], [-7.97, -1.97, 8.63], [-8.03, -4.01, 10.67], [-5.97, -1.95, 10.66], [-6.07, -2.05, 12.63], [-5.98, -3.93, 12.63], [-7.95, -1.96, 12.63], [-8.03, -4.01, 14.61], [-5.97, -1.95, 14.61], [-6.07, -2.05, 16.6], [-5.98, -3.93, 16.6], [-7.95, -1.96, 16.6], [-8.03, -4.01, 18.59], [-5.97, -1.95, 18.59], [-6.06, -2.05, 20.57], [-5.97, -3.93, 20.61], [-7.96, -1.96, 20.56], [-8.0, -4.05, 22.58], [-6.05, -1.9, 22.55], [-5.91, -2.25, 24.45], [-5.85, -4.01, 24.35], [-7.95, -2.22, 24.6], [-8.02, -0.0, 6.77], [-5.96, 2.06, 6.72], [-6.04, 1.97, 8.62], [-5.98, 0.07, 8.63], [-7.96, 2.05, 8.63], [-8.02, 0.0, 10.67], [-5.96, 2.06, 10.66], [-6.06, 1.97, 12.63], [-5.97, 0.08, 12.63], [-7.94, 2.06, 12.63], [-8.02, 0.01, 14.61], [-5.96, 2.06, 14.61], [-6.06, 1.97, 16.6], [-5.97, 0.08, 16.6], [-7.94, 2.06, 16.6], [-8.02, 0.01, 18.59], [-5.96, 2.06, 18.59], [-6.07, 1.94, 20.58], [-5.97, 0.08, 20.57], [-7.92, 2.06, 20.57], [-7.99, -0.02, 22.65], [-5.91, 2.05, 22.53], [-6.25, 2.1, 24.5], [-5.93, 0.28, 24.69], [-8.01, 2.1, 24.3], [-4.02, -4.02, 6.77], [-1.96, -1.95, 6.72], [-2.04, -2.04, 8.62], [-9.99, 0.07, 8.63], [-3.95, -1.97, 8.63], [-4.02, -4.01, 10.67], [-1.96, -1.95, 10.66], [-2.05, -2.05, 12.63], [-9.98, 0.08, 12.63], [-3.94, -1.96, 12.63], [-4.02, -4.01, 14.61], [-1.96, -1.95, 14.61], [-2.05, -2.05, 16.6], [-9.98, 0.08, 16.6], [-3.94, -1.96, 16.6], [-4.02, -4.01, 18.59], [-1.96, -1.95, 18.59], [-2.07, -2.05, 20.54], [-9.96, 0.1, 20.56], [-3.94, -1.95, 20.58], [-3.93, -4.05, 22.53], [-1.95, -1.94, 22.49], [-2.1, -1.89, 24.38], [-9.9, 0.2, 24.86], [-3.97, -1.97, 24.3], [-4.01, -0.0, 6.77], [-5.98, -5.96, 6.72], [-6.06, -6.05, 8.62], [-1.97, 0.07, 8.63], [-7.98, -5.98, 8.63], [-4.01, 0.0, 10.67], [-5.98, -5.96, 10.66], [-6.08, -6.06, 12.63], [-1.96, 0.08, 12.63], [-7.96, -5.97, 12.63], [-4.01, 0.01, 14.61], [-5.98, -5.97, 14.61], [-6.08, -6.06, 16.6], [-1.96, 0.08, 16.6], [-7.96, -5.97, 16.6], [-4.01, 0.01, 18.59], [-5.98, -5.97, 18.59], [-6.07, -6.07, 20.53], [-1.95, 0.09, 20.55], [-7.92, -5.97, 20.57], [-4.05, 0.09, 22.64], [-5.97, -6.07, 22.66], [-5.83, -6.05, 24.57], [-1.93, 0.01, 24.64], [-7.83, -5.76, 24.8], [-8.01, 4.01, 6.77], [-9.98, -1.95, 6.72], [-10.07, -2.04, 8.62], [-10.0, -3.95, 8.63], [-3.96, -5.98, 8.63], [-12.04, -4.01, 10.67], [-9.98, -1.95, 10.66], [-10.08, -2.05, 12.63], [-10.0, -3.93, 12.63], [-3.95, -5.97, 12.63], [-12.05, -4.01, 14.61], [-9.98, -1.95, 14.61], [-10.08, -2.05, 16.6], [-10.0, -3.93, 16.6], [-3.95, -5.97, 16.6], [-12.05, -4.01, 18.59], [-9.98, -1.95, 18.59], [-10.03, -2.05, 20.56], [-9.98, -3.91, 20.59], [-3.93, -5.96, 20.58], [-4.01, -7.98, 22.49], [-9.94, -1.87, 22.62], [-9.92, -2.17, 24.59], [-10.1, -3.93, 24.39], [-3.92, -5.83, 24.61], [-8.32, 1.08, 38.04], [-8.62, -1.31, 38.1], [-6.29, 0.13, 37.49], [-2.54, -4.32, 37.27], [-8.09, -0.5, 36.0], [-9.92, -2.13, 36.01], [-2.16, -3.5, 35.21], [-7.96, -3.05, 35.13], [-8.37, 1.11, 33.91], [-8.55, -1.25, 33.86], [-6.27, 0.12, 33.06], [-2.5, -4.34, 33.01], [-8.09, -0.47, 31.76], [-9.92, -2.14, 31.72], [-2.17, -3.51, 30.91], [-7.96, -3.08, 30.87], [-8.4, 1.13, 29.62], [-8.57, -1.25, 29.6], [-6.28, 0.21, 28.82], [-2.51, -4.33, 28.67], [-8.08, -0.42, 27.59], [-9.83, -2.13, 27.37], [-2.04, -3.51, 26.55], [-7.79, -2.8, 26.53], [-4.31, -0.93, 38.04], [-4.62, -3.32, 38.1], [-2.28, -1.88, 37.49], [-6.55, -2.31, 37.27], [-4.08, -2.5, 36.0], [-5.92, -4.14, 36.01], [-6.17, -1.49, 35.21], [-3.95, -5.06, 35.13], [-4.36, -0.9, 33.91], [-4.54, -3.26, 33.86], [-2.27, -1.89, 33.06], [-6.51, -2.33, 33.01], [-4.08, -2.48, 31.76], [-5.92, -4.14, 31.72], [-6.17, -1.5, 30.92], [-3.93, -5.06, 30.87], [-4.37, -0.89, 29.6], [-4.53, -3.26, 29.54], [-2.27, -1.85, 28.72], [-6.54, -2.36, 28.78], [-4.04, -2.51, 27.43], [-5.89, -4.13, 27.24], [-6.03, -1.36, 26.91], [-3.85, -5.28, 26.58], [-10.34, -2.93, 38.04], [-6.61, 2.7, 38.1], [-8.31, -3.89, 37.49], [-0.52, -0.3, 37.27], [-10.1, -4.51, 36.0], [-7.91, 1.88, 36.01], [-4.18, -7.51, 35.21], [-5.95, 0.96, 35.13], [-10.39, -2.91, 33.91], [-6.54, 2.76, 33.86], [-8.29, -3.9, 33.06], [-0.48, -0.32, 33.01], [-10.11, -4.49, 31.76], [-7.91, 1.88, 31.72], [-4.17, -7.52, 30.92], [-5.92, 0.97, 30.89], [-10.37, -2.91, 29.59], [-6.51, 2.77, 29.55], [-8.27, -3.87, 28.69], [-0.5, -0.35, 28.81], [-10.05, -4.54, 27.43], [-7.91, 1.87, 27.24], [-4.04, -7.51, 26.87], [-5.85, 0.9, 26.66], [-6.33, -4.94, 38.04], [-2.6, 0.69, 38.1], [-4.3, -5.89, 37.49], [-4.53, 1.7, 37.27], [-6.09, -6.52, 36.0], [-3.9, -0.12, 36.01], [-8.18, -5.5, 35.21], [-1.94, -1.05, 35.13], [-6.38, -4.91, 33.91], [-2.53, 0.76, 33.86], [-4.28, -5.9, 33.06], [-4.49, 1.68, 33.01], [-6.1, -6.49, 31.76], [-3.9, -0.13, 31.72], [-8.18, -5.51, 30.91], [-1.94, -1.06, 30.87], [-6.38, -4.89, 29.61], [-2.54, 0.76, 29.57], [-4.29, -5.86, 28.78], [-4.47, 1.71, 28.69], [-6.1, -6.43, 27.5], [-3.84, -0.1, 27.32], [-8.08, -5.48, 26.46], [-1.8, -0.89, 26.62]], "largest_force_eV_per_A": 0.032}, "notes_on_the_results": {"warnings": ["The Fermi level has reached r²SCAN's own conduction band, whose carriers hold it back, so the barriers are less sure. The edges are read just behind the relaxed atoms.", "The crystals have begun to react or mix, and the values include that. These atoms have lost at least half of their shortest bonds to their own crystal, and are bonded to the other: 1 O of BaTiO₃ (from Ti to Co) and 1 O of BaTiO₃ (from Ti to Si)."]}, "run_times": ["structure search with the learned potential PET-MAD and D3 (221 atoms): 506 s on 16 vCPUs (AMD EPYC).", "r²SCAN+rVV10 potentials and edges of a bulk crystal in our DFT code (5 atoms): 17 s on 16 vCPUs (Intel Xeon).", "HSE06 band edges of a bulk crystal in our DFT code (5 atoms): 19 s on 16 vCPUs (Intel Xeon).", "r²SCAN+rVV10 relaxation of a slab in our DFT code, 5 runs (96 to 221 atoms): 45 to 2,507 s each on 16 vCPUs (AMD EPYC, Intel Xeon).", "r²SCAN+rVV10 single point of a slab in our DFT code, 2 runs (221 atoms): 269 to 712 s each on 60 vCPUs (AMD EPYC, Intel Xeon).", "r²SCAN+rVV10 single point of a slab in our DFT code, 3 runs (96 to 125 atoms): 64 to 155 s each on 16 vCPUs (AMD EPYC, Intel Xeon)."]}